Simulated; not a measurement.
{"formula": "CoAsTe", "space_group": "Pbca", "property": "Bader charges", "method": {"name": "r²SCAN, with Bader's analysis of the density", "program": "our DFT code", "known_error": "In our tests on over 100 crystals, our DFT code's and VASP's mean charges of an element differed by 0.01 e in the median, and by about 0.3 e at most, in perchlorates, where our DFT code's match a calculation with all the electrons."}, "notes": ["A Bader charge is not an oxidation state: in a salt it's usually smaller, and in an alloy it also counts how the atoms share the space.", "Our own script averages the atoms' charges, and gives any maximum of the density on a bond between two like atoms of a non-metal or metalloid to those atoms.", "The values leave out spin–orbit coupling."], "caution": "The crystal's structure or ground state is in some doubt; see the notes after the results.", "values": {"mean_charges_e": {"Co": 0.16, "As": -0.12, "Te": -0.04}, "mean_basin_volumes_Å3": {"Co": 11.8, "As": 18.8, "Te": 23.9}}, "structure": {"cell": {"a": 5.985, "b": 6.1, "c": 11.956}, "sites": [["Co", "8c", 0.0103, 0.1713, 0.1207], ["As", "8c", 0.1382, 0.6772, 0.5618], ["Te", "8c", 0.1208, 0.0552, 0.3214]], "relaxed_in": "r²SCAN", "starting_structure": "a guess, made by putting other elements into another crystal's structure, and relaxing or resizing it with learned potentials"}, "ground_state": {"method": "r²SCAN", "program": "our DFT code", "energy_above_hull_meV_per_atom": 0, "magnetic_order": "none"}, "notes_on_the_results": {"notes": ["The remaining notes are on the crystal's structure and ground state.", "The ground state's band edges weren't searched for again with spin–orbit coupling, so its gap with that may be too wide.", "In r²SCAN, a gap as narrow as this crystal's is often half the real one, or less."]}, "run_times": {"this_property": ["Our DFT code, r²SCAN single point with Bader charges (24 atoms, 100 k-points): 33 s on 16 vCPUs (Intel Xeon)."]}}